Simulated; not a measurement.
{"material": "P6/mmm YSi₂(11-20) on F-43m AlAs(110)", "family": "metals on semiconductors and insulators", "design": {"substrate": "AlAs", "film": "YSi2 P6/mmm", "fit": 1}, "method": "One abrupt interface between two stoichiometric slabs in vacuum, at 0 K, with the film strained to the substrate. Indices are on the axes of each space group's standard setting. Each crystal was relaxed beforehand in r²SCAN+rVV10 in VASP. The learned potential PET-MAD ranked its faces and endings, and with D3 chose the arrangement, and but for magnetic metals and some other magnets set the film's thinning and inner displacements and each slab's far face, which DFT holds as they are. r²SCAN+rVV10 in our DFT code (PAW, 480 eV, dipole correction) relaxed up to 6 Å on each side of the interface, and the same atoms of each slab alone, for up to three pairs of endings. The values are those of the pair with the highest work of separation less the cost of its two cuts, which is the potential's less what the bare slabs gain in DFT. Band edges are those of the unstrained bulk crystals in HSE06, plus any spin–orbit shift from r²SCAN in VASP, lined up by the atoms' potentials in each slab's middle, and followed to the interface along any field there.", "check_against_measurements": {"summary": "The barriers were compared with published measurements on 249 pairs, whatever face was measured and with a pair's two barriers related by its measured gap, and were 0.45 eV off for electrons and 0.53 for holes (root mean square), with the largest misses on wide gaps. Their differences between two substrates under one metal beat predicting none, though for electrons only narrowly without the gaps of over 5 eV, but those between two metals on one substrate didn't: they were 0.44 eV off against 0.38, though 70% of those measured at 0.2 eV or more had the right sign. The works were compared with those of 62 pairs, mostly from liquid drops on ceramics or glass and then raised by 28% (the median by which the solid metals' calculated surface energies exceed their liquids' measured surface tensions), and were 0.76 J/m² too high on average, most of all on nitrides, SiC and diamond, and their differences were worse than predicting none (1.04 against 0.54 J/m²). The dipole is unchecked. Where two metals' barriers were calculated to differ by 0.65 eV or more, the measured difference was typically a third of that, so a ranking of metals is the calculation's, and may not hold in real contacts. The 25 electron barriers that were calculated at 0.6 eV or less, with 1.5 eV or more for holes, were 0.5 eV too low on average. About a fifth of the library was added after this comparison: most of its magnets, ordered alloys and semimetals, every crystal of over 24 atoms, and those with Pr, Nd or a noble gas. Eleven electron barriers with those metals, seven of them Cr's, were then 0.77 eV off, or 0.43 without Cr on BN, which was 2.2 eV too low. Three more were stopped unfinished.", "properties": {"electron barrier": {"bar": "missed, with an error in a change of substrate of 0.63 eV, against a bar of 0.40 and 1.31 for predicting no change", "least_change_taken_as_resolved": "0.65 eV"}, "hole barrier": {"bar": "missed, with an error in a change of substrate of 0.80 eV, against a bar of 0.40 and 1.71 for predicting no change", "least_change_taken_as_resolved": "0.8 eV"}}, "failed": {"a barrier's change between two metals on one substrate": "an error of 0.44 eV, against a bar of 0.40 and 0.38 for predicting no change", "work of separation": "an error in a change of 1.04 J/m², against a bar of 0.45 and 0.54 for predicting no change"}}, "known_limit": "Against measurements of liquid metals on crystals with a gap, this method's works of separation did worse than predicting no change. They are those of ideal, clean faces, and can be many times the measured ones, above all on diamond, SiC and nitrides. Our DFT code often warns that a k-mesh, which is shifted off Γ, lacks the crystal's symmetry. For 107 bulk crystals with that warning, the HSE06 gaps were within 0.1 eV of VASP's. Its effect on the slabs is untested.", "warnings": ["Nothing tests how far the two crystals would react in time, or whether this interface could be grown. Other faces, endings or oxygen contents can give very different values."], "substrate": {"formula": "AlAs", "space_group": "F-43m", "lattice_lengths_A": [5.667, 5.667, 5.667], "face": "(110)", "cells_in_the_ending": 1, "outer_planes_before_relaxing": "AlAs, AlAs at 2.0 Å", "on_the_relaxed_bare_face": "each element's outermost atom lies at a depth of 0.0 Å for As and 0.7 Å for Al", "hse06_gap_eV": 1.98, "r2scan_rvv10_gap_without_spin_orbit_coupling_eV": 1.76, "spin_orbit_coupling_included": true, "bare_ionisation_energy_eV": 5.74, "bare_electron_affinity_eV": 3.76}, "film": {"formula": "YSi2", "space_group": "P6/mmm", "lattice_lengths_A": [4.067, 4.067, 3.975], "face": "(11-20)", "cells_in_the_ending": 1, "outer_planes_before_relaxing": "YSi₂, YSi₂ at 2.0 Å", "on_the_relaxed_bare_face": "each element's outermost atom lies at a depth of 0.0 Å for Si and 0.2 Å for Y", "note": "The lattice lengths are the unstrained crystal's, and the bare levels the strained film's.", "bare_work_function_eV": 3.75}, "fit": "5 cells of YSi₂(11-20) on 6 of AlAs(110), with [1-100] along [1-1-2], in 136.3 Å² and 198 atoms; the film is strained by −1.2% and −1.5% in the plane and +1.7% along its normal", "values": {"electron_barrier_eV": 0.72, "hole_barrier_eV": 1.26, "work_of_separation_J_per_m2": 0.66, "shortest_distance_across_A": 2.48, "interface_dipole_eV": -0.74}, "standard_errors": {}, "definitions": {"electron_barrier_eV": "The substrate's conduction edge less the Fermi level.", "hole_barrier_eV": "The Fermi level less the substrate's valence edge.", "work_of_separation_J_per_m2": "The energy to part the interface into two relaxed slabs, with the film still strained.", "shortest_distance_across_A": "The shortest distance between an atom of the substrate and one of the film.", "interface_dipole_eV": "How far joining raises the film's levels against the substrate's, from where a common vacuum level puts them."}, "search": ["the learned potential PET-MAD, with D3's dispersion, relaxed 32 placings, and has a work of separation of 0.85 J/m² for this one", "AlAs ends, before relaxing and in one cell of its face, in AlAs, AlAs at 2.0 Å", "YSi₂ ends, before relaxing and in one cell of its face, in YSi₂, YSi₂ at 2.0 Å"], "other_endings": [], "bonding": "shortest distance across 2.48 Å (Si–As, the film's atom first); contacts within 1.17 times their covalent radii and 0.7 Å of both atoms' shortest: Si–As 2.2 per nm² at 2.48–2.52 Å, Si–Al 3.7 per nm² at 2.56–2.66 Å, Y–As 2.9 per nm² at 2.86–3.60 Å, Y–Al 2.2 per nm² at 3.10–3.19 Å", "structure": {"cell_A": [[4.007, 5.667, 0.0], [-16.029, 11.334, 0.0], [0.0, 0.0, 43.2]], "symbols": "Al As Al As Al As Al As Al As Al As Al As Al As Al As Al As Al As Al As Al As Al As Al As Al As Al As Al As Al As Al As Al As Al As Al As Al As Al As Al As Al As Al As Al As Al As Al As Al As Al As Al As Al As Al As Al As Al As Al As Al As Al As Al As Al As Al As Al As Al As Al As Al As Al As Al As Al As Al As Al As Al As Y Si Si Y Si Si Y Si Si Y Si Si Y Si Si Y Si Si Y Si Si Y Si Si Y Si Si Y Si Si Y Si Si Y Si Si Y Si Si Y Si Si Y Si Si Y Si Si Y Si Si Y Si Si Y Si Si Y Si Si Y Si Si Y Si Si Y Si Si Y Si Si Y Si Si Y Si Si Y Si Si Y Si Si Y Si Si Y Si Si", "substrate_atoms": 108, "positions_from_the_learned_potential_A": [[-12.03, 10.91, 7.82], [-10.02, 15.41, 7.14], [-10.02, 14.18, 9.26], [-12.02, 12.76, 9.37], [-12.02, 11.32, 11.38], [-10.02, 15.56, 11.34], [-10.02, 14.17, 13.36], [-12.02, 12.75, 13.36], [-12.02, 11.33, 15.36], [-14.03, 9.92, 15.36], [-10.02, 14.17, 17.37], [-12.02, 12.75, 17.37], [-12.01, 11.31, 19.3], [-14.02, 9.96, 19.29], [-9.99, 14.15, 21.19], [-12.01, 12.81, 21.19], [-12.2, 11.57, 23.26], [-9.86, 15.43, 23.2], [-4.01, 10.91, 7.82], [-6.01, 9.75, 7.14], [-6.01, 8.52, 9.26], [-8.02, 7.09, 9.37], [-4.01, 11.32, 11.38], [-6.01, 9.89, 11.34], [-6.01, 8.5, 13.36], [-8.01, 7.08, 13.36], [-8.01, 5.67, 15.36], [-6.01, 9.92, 15.36], [-6.01, 8.5, 17.37], [-8.01, 7.08, 17.37], [-7.99, 5.68, 19.39], [-5.98, 9.91, 19.42], [-6.02, 8.57, 21.48], [-8.03, 7.17, 21.41], [-7.95, 5.86, 23.44], [-6.1, 10.12, 23.56], [-8.02, 10.91, 7.82], [-10.02, 9.75, 7.14], [-10.02, 8.52, 9.26], [-8.02, 12.76, 9.37], [-8.01, 11.32, 11.38], [-10.02, 9.89, 11.34], [-10.02, 8.5, 13.36], [-8.01, 12.75, 13.36], [-8.01, 11.33, 15.36], [-10.02, 9.92, 15.36], [-10.02, 8.5, 17.37], [-8.01, 12.75, 17.37], [-8.0, 11.29, 19.33], [-10.01, 9.91, 19.36], [-10.1, 8.5, 21.34], [-8.03, 12.7, 21.32], [-8.33, 11.44, 23.4], [-10.27, 10.01, 23.24], [-4.01, 5.24, 7.82], [-2.01, 9.75, 7.14], [-2.0, 8.52, 9.26], [-4.01, 7.09, 9.37], [-4.01, 5.65, 11.38], [-2.0, 9.89, 11.34], [-2.0, 8.5, 13.36], [-4.01, 7.08, 13.36], [-4.01, 5.67, 15.36], [-6.01, 4.25, 15.36], [-2.0, 8.5, 17.37], [-4.01, 7.08, 17.37], [-4.03, 5.69, 19.39], [-2.0, 9.9, 19.4], [-2.03, 8.49, 21.42], [-4.04, 7.1, 21.46], [-3.96, 5.61, 23.42], [-2.05, 9.87, 23.44], [-12.03, 16.57, 7.82], [2.0, 4.08, 7.14], [2.0, 2.85, 9.26], [-0.0, 1.43, 9.37], [-12.02, 16.99, 11.38], [2.0, 4.22, 11.34], [2.0, 2.83, 13.36], [0.0, 1.42, 13.36], [0.0, 0.0, 15.36], [2.0, 4.25, 15.36], [2.0, 2.83, 17.37], [0.0, 1.42, 17.37], [0.01, 0.02, 19.36], [1.98, 4.32, 19.33], [-13.99, 14.19, 21.24], [0.05, 1.41, 21.4], [-15.75, 11.21, 23.3], [2.22, 4.06, 23.37], [-0.0, 5.24, 7.82], [-2.01, 4.08, 7.14], [-2.0, 2.85, 9.26], [-0.0, 7.09, 9.37], [0.0, 5.65, 11.38], [-2.0, 4.22, 11.34], [-2.0, 2.83, 13.36], [-0.0, 7.08, 13.36], [-0.0, 5.67, 15.36], [-2.0, 4.25, 15.36], [-2.0, 2.83, 17.37], [0.0, 7.08, 17.37], [-0.05, 5.69, 19.39], [-2.03, 4.24, 19.39], [-2.0, 2.74, 21.33], [-0.02, 7.03, 21.5], [0.1, 5.42, 23.43], [-1.98, 4.11, 23.32], [-2.53, 4.81, 35.8], [-5.44, 4.09, 36.06], [-2.82, 7.79, 36.06], [-0.52, 7.64, 33.97], [-3.44, 6.91, 33.96], [-4.82, 4.97, 33.96], [-2.52, 4.81, 31.9], [-5.46, 4.05, 31.92], [-2.79, 7.83, 31.92], [-0.52, 7.65, 29.93], [-3.44, 6.92, 29.89], [-4.78, 5.03, 29.95], [-2.55, 4.83, 27.91], [-5.46, 4.05, 27.97], [-2.79, 7.79, 27.82], [-0.6, 7.73, 25.92], [-3.5, 6.84, 25.61], [-4.81, 4.98, 25.95], [-5.73, 7.08, 35.8], [-8.64, 6.36, 36.06], [-6.03, 10.06, 36.06], [-3.73, 9.91, 33.97], [-6.65, 9.18, 33.96], [-8.03, 7.24, 33.96], [-5.73, 7.08, 31.9], [-8.67, 6.32, 31.92], [-6.0, 10.1, 31.92], [-3.73, 9.92, 29.89], [-6.65, 9.16, 29.87], [-7.99, 7.26, 29.86], [-5.68, 7.07, 27.85], [-8.57, 6.31, 27.77], [-6.0, 10.04, 27.77], [-3.65, 9.81, 25.99], [-6.54, 9.01, 25.7], [-7.97, 7.17, 25.62], [-8.94, 9.34, 35.8], [-11.85, 8.62, 36.06], [-9.23, 12.33, 36.06], [-6.93, 12.17, 33.97], [-9.85, 11.45, 33.96], [-11.23, 9.5, 33.96], [-8.94, 9.34, 31.9], [-11.87, 8.59, 31.92], [-9.2, 12.36, 31.92], [-6.9, 12.16, 29.86], [-9.86, 11.4, 29.87], [-11.21, 9.51, 29.88], [-8.89, 9.33, 27.78], [-11.79, 8.62, 27.8], [-9.17, 12.37, 27.87], [-6.83, 12.16, 26.02], [-9.66, 11.45, 25.76], [-11.03, 9.43, 25.53], [-12.15, 11.61, 35.8], [-15.05, 10.89, 36.06], [-12.44, 14.59, 36.06], [-10.14, 14.44, 33.97], [-13.06, 13.71, 33.96], [-14.44, 11.77, 33.96], [-12.14, 11.61, 31.9], [-15.08, 10.85, 31.92], [-12.41, 14.63, 31.92], [-10.14, 14.46, 29.85], [-13.02, 13.77, 29.74], [-14.4, 11.83, 29.81], [-12.15, 11.55, 27.78], [-15.17, 10.78, 27.73], [-12.58, 14.38, 27.19], [-10.01, 14.43, 25.85], [-13.04, 13.41, 24.94], [-14.75, 11.9, 25.63], [0.68, 2.54, 35.8], [-2.23, 1.82, 36.06], [0.39, 5.52, 36.06], [2.69, 5.37, 33.97], [-0.23, 4.65, 33.96], [-1.61, 2.7, 33.96], [0.68, 2.54, 31.9], [-2.26, 1.78, 31.92], [0.41, 5.56, 31.92], [2.69, 5.39, 29.88], [-0.27, 4.61, 29.9], [-1.61, 2.71, 29.89], [0.62, 2.58, 27.8], [-2.29, 1.9, 27.79], [0.37, 5.62, 27.92], [2.49, 5.48, 25.92], [-0.42, 4.79, 25.89], [-1.81, 2.86, 25.44]], "relaxed_positions_A": [[-12.03, 10.91, 7.82], [-10.02, 15.41, 7.14], [-10.02, 14.18, 9.26], [-12.02, 12.76, 9.37], [-12.02, 11.32, 11.38], [-10.02, 15.56, 11.34], [-10.02, 14.17, 13.36], [-12.02, 12.75, 13.36], [-12.02, 11.33, 15.36], [-14.03, 9.92, 15.36], [-10.02, 14.17, 17.37], [-12.02, 12.75, 17.37], [-12.01, 11.31, 19.32], [-14.02, 9.94, 19.3], [-9.99, 14.14, 21.22], [-12.02, 12.8, 21.21], [-12.2, 11.55, 23.29], [-9.86, 15.43, 23.22], [-4.01, 10.91, 7.82], [-6.01, 9.75, 7.14], [-6.01, 8.52, 9.26], [-8.02, 7.09, 9.37], [-4.01, 11.32, 11.38], [-6.01, 9.89, 11.34], [-6.01, 8.5, 13.36], [-8.01, 7.08, 13.36], [-8.01, 5.67, 15.36], [-6.01, 9.92, 15.36], [-6.01, 8.5, 17.37], [-8.01, 7.08, 17.37], [-7.99, 5.68, 19.4], [-5.98, 9.92, 19.39], [-6.0, 8.57, 21.45], [-8.02, 7.17, 21.4], [-7.91, 5.83, 23.43], [-6.05, 10.08, 23.51], [-8.02, 10.91, 7.82], [-10.02, 9.75, 7.14], [-10.02, 8.52, 9.26], [-8.02, 12.76, 9.37], [-8.01, 11.32, 11.38], [-10.02, 9.89, 11.34], [-10.02, 8.5, 13.36], [-8.01, 12.75, 13.36], [-8.01, 11.33, 15.36], [-10.02, 9.92, 15.36], [-10.02, 8.5, 17.37], [-8.01, 12.75, 17.37], [-8.01, 11.3, 19.35], [-10.02, 9.9, 19.36], [-10.1, 8.48, 21.35], [-8.04, 12.68, 21.36], [-8.27, 11.35, 23.41], [-10.27, 10.01, 23.24], [-4.01, 5.24, 7.82], [-2.01, 9.75, 7.14], [-2.0, 8.52, 9.26], [-4.01, 7.09, 9.37], [-4.01, 5.65, 11.38], [-2.0, 9.89, 11.34], [-2.0, 8.5, 13.36], [-4.01, 7.08, 13.36], [-4.01, 5.67, 15.36], [-6.01, 4.25, 15.36], [-2.0, 8.5, 17.37], [-4.01, 7.08, 17.37], [-4.03, 5.68, 19.4], [-2.0, 9.89, 19.4], [-2.02, 8.49, 21.42], [-4.04, 7.09, 21.44], [-3.95, 5.62, 23.43], [-2.01, 9.85, 23.45], [-12.03, 16.57, 7.82], [2.0, 4.08, 7.14], [2.0, 2.85, 9.26], [-0.0, 1.43, 9.37], [-12.02, 16.99, 11.38], [2.0, 4.22, 11.34], [2.0, 2.83, 13.36], [0.0, 1.42, 13.36], [0.0, 0.0, 15.36], [2.0, 4.25, 15.36], [2.0, 2.83, 17.37], [0.0, 1.42, 17.37], [0.01, 0.02, 19.38], [1.98, 4.31, 19.33], [-13.99, 14.19, 21.26], [0.05, 1.41, 21.41], [-15.77, 11.19, 23.32], [2.22, 4.06, 23.4], [-0.0, 5.24, 7.82], [-2.01, 4.08, 7.14], [-2.0, 2.85, 9.26], [-0.0, 7.09, 9.37], [0.0, 5.65, 11.38], [-2.0, 4.22, 11.34], [-2.0, 2.83, 13.36], [0.0, 7.08, 13.36], [0.0, 5.67, 15.36], [-2.0, 4.25, 15.36], [-2.0, 2.83, 17.37], [0.0, 7.08, 17.37], [-0.04, 5.68, 19.41], [-2.03, 4.24, 19.38], [-2.0, 2.74, 21.34], [-0.01, 7.02, 21.5], [0.12, 5.43, 23.45], [-1.97, 4.14, 23.3], [-2.52, 4.84, 35.83], [-5.43, 4.12, 36.09], [-2.81, 7.83, 36.08], [-0.51, 7.67, 34.0], [-3.43, 6.95, 33.98], [-4.81, 5.0, 33.99], [-2.52, 4.84, 31.93], [-5.45, 4.09, 31.94], [-2.79, 7.87, 31.94], [-0.51, 7.69, 29.98], [-3.44, 6.94, 29.92], [-4.78, 5.06, 29.97], [-2.57, 4.86, 27.92], [-5.47, 4.06, 28.01], [-2.81, 7.8, 27.86], [-0.62, 7.74, 26.01], [-3.53, 6.89, 25.61], [-4.83, 5.01, 26.0], [-5.73, 7.11, 35.83], [-8.64, 6.39, 36.09], [-6.02, 10.09, 36.08], [-3.72, 9.94, 34.0], [-6.64, 9.21, 33.98], [-8.02, 7.27, 33.99], [-5.72, 7.11, 31.93], [-8.66, 6.35, 31.94], [-5.99, 10.13, 31.94], [-3.74, 9.94, 29.93], [-6.63, 9.21, 29.9], [-7.99, 7.3, 29.87], [-5.7, 7.1, 27.9], [-8.57, 6.31, 27.81], [-6.03, 10.05, 27.8], [-3.68, 9.83, 26.04], [-6.54, 9.07, 25.72], [-7.96, 7.19, 25.65], [-8.93, 9.38, 35.83], [-11.84, 8.66, 36.09], [-9.23, 12.36, 36.08], [-6.93, 12.21, 34.0], [-9.85, 11.48, 33.98], [-11.23, 9.54, 33.99], [-8.93, 9.38, 31.93], [-11.87, 8.62, 31.94], [-9.2, 12.4, 31.94], [-6.9, 12.19, 29.91], [-9.87, 11.4, 29.89], [-11.22, 9.54, 29.88], [-8.9, 9.33, 27.84], [-11.79, 8.63, 27.81], [-9.18, 12.38, 27.86], [-6.83, 12.16, 26.07], [-9.66, 11.43, 25.75], [-11.03, 9.45, 25.57], [-12.14, 11.64, 35.83], [-15.05, 10.93, 36.09], [-12.43, 14.63, 36.08], [-10.13, 14.48, 34.0], [-13.05, 13.75, 33.98], [-14.43, 11.8, 33.99], [-12.14, 11.64, 31.93], [-15.07, 10.89, 31.94], [-12.4, 14.67, 31.94], [-10.13, 14.47, 29.93], [-13.01, 13.82, 29.74], [-14.39, 11.88, 29.83], [-12.16, 11.55, 27.84], [-15.21, 10.75, 27.8], [-12.6, 14.35, 27.19], [-10.03, 14.45, 25.9], [-13.01, 13.36, 24.98], [-14.74, 11.88, 25.68], [0.68, 2.58, 35.83], [-2.23, 1.86, 36.09], [0.39, 5.56, 36.08], [2.69, 5.41, 34.0], [-0.23, 4.68, 33.98], [-1.61, 2.74, 33.99], [0.69, 2.58, 31.93], [-2.25, 1.82, 31.94], [0.42, 5.6, 31.94], [2.69, 5.42, 29.97], [-0.3, 4.65, 29.93], [-1.6, 2.73, 29.89], [0.61, 2.59, 27.86], [-2.28, 1.92, 27.81], [0.39, 5.62, 27.93], [2.49, 5.46, 25.98], [-0.43, 4.76, 25.92], [-1.81, 2.84, 25.46]], "largest_force_eV_per_A": 0.023}, "run_times": ["structure search with the learned potential PET-MAD and D3 (198 atoms): 524 s on 16 vCPUs (AMD EPYC).", "r²SCAN+rVV10 potentials and edges of a bulk crystal in our DFT code (2 atoms): 4 s on 16 vCPUs (AMD EPYC).", "HSE06 band edges of a bulk crystal in our DFT code (2 atoms): 6 s on 16 vCPUs (AMD EPYC).", "r²SCAN+rVV10 relaxation of a slab in our DFT code, 3 runs (90 to 198 atoms): 50 to 307 s each on 16 vCPUs (AMD EPYC).", "r²SCAN+rVV10 single point of a slab in our DFT code, 3 runs (90 to 198 atoms): 71 to 481 s each on 16 vCPUs (AMD EPYC)."]}